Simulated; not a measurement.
{"series": "Adsorption of the fluorocarbons on amorphous HfO₂ with 6.7 F per nm²", "what_changes": "the carbon frame", "about": "These values are gathered from the members' own records, and the series may have further members that aren't given here. A pair of members is compared in the methods that have both. The methods disagree on it if two put it in opposite orders, each by more than any stated margin, and it's otherwise too close to tell if one is within that margin. Signs are counted likewise. A percentage is null where the mean size is within the margin. Agreement between methods doesn't show that they're right.", "quantities": [{"quantity": "adsorption energy, in eV", "methods_and_checks": ["Plane-wave PAW DFT, with one adsorbate in a periodic slab's cell. A learned potential proposed the poses, r²SCAN+rVV10 relaxed the best, and the other functionals took its lowest structure, which they relaxed again on metals and left as it was elsewhere, so another form may be lower in them. Each value is for the lowest structure found in which the adsorbate stays whole, counted from the clean slab and the free adsorbate, and is negative for binding. A member that reacted in every start, or in effect in its lowest structure, is missing. Reactions weren't searched for and no barrier was calculated, so a member with no remark on a lower product may be only metastable too. Members can also differ in their cell, as each one's coverage shows, and unlike surfaces in their slab's thickness and in how fully they're ended."], "members": [{"member": "CF4", "note": "0.8 per nm²; F partly bonded to the surface's Hf at 2.74 Å, reaching below the outermost atoms; counted from a metastable form of the clean slab; its class is unchecked against measurements", "r²SCAN+rVV10": -0.47, "rev-vdW-DF2": -0.29, "RPBE-D3": -0.19, "HSE06-D3": -0.33, "ωB97M-V": -0.46}, {"member": "C4F6", "note": "0.8 per nm²; F bonded to the surface's Hf at 2.40 Å, reaching below the outermost atoms; counted from a metastable form of the clean slab; its class is unchecked against measurements", "r²SCAN+rVV10": -0.96, "rev-vdW-DF2": -0.64, "RPBE-D3": -0.4, "HSE06-D3": -0.74, "ωB97M-V": -0.95}, {"member": "C4F8", "note": "0.8 per nm²; F bonded to the surface's Hf at 2.60 Å, reaching below the outermost atoms; counted from a metastable form of the clean slab; its class is unchecked against measurements", "r²SCAN+rVV10": -0.72, "rev-vdW-DF2": -0.46, "RPBE-D3": -0.31, "HSE06-D3": -0.56, "ωB97M-V": -0.72}], "agreement": {"margin": 0.05, "all methods": {"on_each_member's_sign": {"agree": 3, "disagree": 0}, "on_each_pair's_order": {"agree": 3, "disagree": 0}}, "rev-vdW-DF2 against r²SCAN+rVV10": {"on_each_member's_sign": {"agree": 3, "disagree": 0}, "on_each_pair's_order": {"agree": 3, "disagree": 0}, "mean_difference": 0.253, "mean_absolute_difference_as_percent_of_the_mean_size": 35.3, "mean_absolute_difference_in_changes_between_members_as_percent_of_their_mean_size": 28.6}, "RPBE-D3 against r²SCAN+rVV10": {"on_each_member's_sign": {"agree": 3, "disagree": 0}, "on_each_pair's_order": {"agree": 3, "disagree": 0}, "mean_difference": 0.417, "mean_absolute_difference_as_percent_of_the_mean_size": 58.1, "mean_absolute_difference_in_changes_between_members_as_percent_of_their_mean_size": 57.1}, "HSE06-D3 against r²SCAN+rVV10": {"on_each_member's_sign": {"agree": 3, "disagree": 0}, "on_each_pair's_order": {"agree": 3, "disagree": 0}, "mean_difference": 0.173, "mean_absolute_difference_as_percent_of_the_mean_size": 24.2, "mean_absolute_difference_in_changes_between_members_as_percent_of_their_mean_size": 16.3}, "ωB97M-V against r²SCAN+rVV10": {"on_each_member's_sign": {"agree": 3, "disagree": 0}, "on_each_pair's_order": {"agree": 3, "disagree": 0}, "mean_difference": 0.00667, "mean_absolute_difference_as_percent_of_the_mean_size": 0.9, "mean_absolute_difference_in_changes_between_members_as_percent_of_their_mean_size": 2.0}}}]}